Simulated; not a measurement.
{"series": "Mn clusters on Cu(100)", "what_changes": "the number of atoms", "about": "These values are gathered from the members' own records, and the series may have further members that aren't given here. A pair of members is compared in the methods that have both. The methods disagree on it if two put it in opposite orders, each by more than any stated margin, and it's otherwise too close to tell if one is within that margin. Signs are counted likewise. A percentage is null where the mean size is within the margin. Agreement between methods doesn't show that they're right.", "quantities": [{"quantity": "binding of the last atom, against a lone adatom, in eV", "methods_and_checks": ["Slab DFT in our DFT code, on the lowest flat and heaped clusters that a search with learned potentials and DFT found. Each semilocal method relaxed those, and any hybrid's or VASP's values are single points. A positive binding is a gain. One that breaks or much stretches a bond of the slab counts as reacted, and is used only where no other was found, or where most clusters react. A cluster is heaped if an atom sits on top of others, or stands over 1.2 Å above one and clearly further from the slab, so an upright one counts. Any other is called flat, and can be tilted, puckered or even three-dimensional. Either may be a saddle. This method missed our own marks against measurements. In r²SCAN+rVV10, dimers' binding on metals had a median error of 47% (0.09 eV; always guessing the measured median gives 34%), too strong in 6 of 14, with the right sign in 10 of 11 changes over 0.1 eV. Lone atoms' binding, nearly all on metals, had a median error of 26% (0.53 eV; always guessing the measured median gives 15%), too strong in 21 of 26, with the right sign in 48 of 62 changes over 0.1 eV. Whether the flat cluster of six is the lower gave the observed wetting in 50 of 59 pairs, and wrongly said 'wets' in 9 and 'does not wet' in 0, while guessing that metals alone are wetted gets 50. No nitride, silica or passivated face was among these. The search can miss a form's lowest cluster, and the slab, its mesh or a sheet's cell can be too small. A search of twice the effort from another seed, on 25 random pairs whose surface mostly stays intact, ended over 0.1 eV lower for 8 of 129 structures and as much higher for 1 (by at most 1.2 eV, or 11% of that one's binding against free atoms). It found 6 forms that the first hadn't, and missed 3. With a denser mesh (and a metal one layer thicker) or a wider sheet, the binding per atom of 12 clusters of four against free atoms moved by at most 0.09 eV (2%). Heaped less flat moved by at most 0.11 eV (10% of its mean size), but for one case whose new search missed the lowest heap, by 2.0 eV."], "members": [{"member": "2 atoms", "r²SCAN+rVV10": 0.29, "RPBE": 0.37, "PBEsol": 0.43}, {"member": "3 atoms", "r²SCAN+rVV10": 0.31, "RPBE": 0.41, "PBEsol": 0.52}, {"member": "4 atoms", "r²SCAN+rVV10": 0.43, "RPBE": 0.62, "PBEsol": 0.8}, {"member": "5 atoms", "r²SCAN+rVV10": 0.39, "RPBE": 0.44, "PBEsol": 0.54}, {"member": "6 atoms", "note": "Its own record lists doubts.", "r²SCAN+rVV10": 0.55, "RPBE": 0.61, "PBEsol": 0.8}], "agreement": {"margin": 0.05, "all methods": {"on_each_member's_sign": {"agree": 5, "disagree": 0}, "on_each_pair's_order": {"agree": 6, "disagree": 0, "too_close_to_tell": 4}}, "RPBE against r²SCAN+rVV10": {"on_each_member's_sign": {"agree": 5, "disagree": 0}, "on_each_pair's_order": {"agree": 6, "disagree": 0, "too_close_to_tell": 4}, "mean_difference": 0.096, "mean_absolute_difference_as_percent_of_the_mean_size": 24.4, "mean_absolute_difference_in_changes_between_members_as_percent_of_their_mean_size": 50.0}, "PBEsol against r²SCAN+rVV10": {"on_each_member's_sign": {"agree": 5, "disagree": 0}, "on_each_pair's_order": {"agree": 6, "disagree": 0, "too_close_to_tell": 4}, "mean_difference": 0.224, "mean_absolute_difference_as_percent_of_the_mean_size": 56.9, "mean_absolute_difference_in_changes_between_members_as_percent_of_their_mean_size": 87.5}}}, {"quantity": "heaped less flat, for the whole cluster (positive if flat is lower), in eV", "methods_and_checks": ["Slab DFT in our DFT code, on the lowest flat and heaped clusters that a search with learned potentials and DFT found. Each semilocal method relaxed those, and any hybrid's or VASP's values are single points. A positive binding is a gain. One that breaks or much stretches a bond of the slab counts as reacted, and is used only where no other was found, or where most clusters react. A cluster is heaped if an atom sits on top of others, or stands over 1.2 Å above one and clearly further from the slab, so an upright one counts. Any other is called flat, and can be tilted, puckered or even three-dimensional. Either may be a saddle. This method missed our own marks against measurements. In r²SCAN+rVV10, dimers' binding on metals had a median error of 47% (0.09 eV; always guessing the measured median gives 34%), too strong in 6 of 14, with the right sign in 10 of 11 changes over 0.1 eV. Lone atoms' binding, nearly all on metals, had a median error of 26% (0.53 eV; always guessing the measured median gives 15%), too strong in 21 of 26, with the right sign in 48 of 62 changes over 0.1 eV. Whether the flat cluster of six is the lower gave the observed wetting in 50 of 59 pairs, and wrongly said 'wets' in 9 and 'does not wet' in 0, while guessing that metals alone are wetted gets 50. No nitride, silica or passivated face was among these. The search can miss a form's lowest cluster, and the slab, its mesh or a sheet's cell can be too small. A search of twice the effort from another seed, on 25 random pairs whose surface mostly stays intact, ended over 0.1 eV lower for 8 of 129 structures and as much higher for 1 (by at most 1.2 eV, or 11% of that one's binding against free atoms). It found 6 forms that the first hadn't, and missed 3. With a denser mesh (and a metal one layer thicker) or a wider sheet, the binding per atom of 12 clusters of four against free atoms moved by at most 0.09 eV (2%). Heaped less flat moved by at most 0.11 eV (10% of its mean size), but for one case whose new search missed the lowest heap, by 2.0 eV."], "members": [{"member": "5 atoms", "r²SCAN+rVV10": 0.84, "RPBE": 0.52, "PBEsol": 0.66}, {"member": "6 atoms", "note": "Its own record lists doubts.", "r²SCAN+rVV10": 0.91, "RPBE": 0.57, "PBEsol": 0.75}], "agreement": {"margin": 0.05, "all methods": {"on_each_member's_sign": {"agree": 2, "disagree": 0}, "on_each_pair's_order": {"agree": 0, "disagree": 0, "too_close_to_tell": 1}}, "RPBE against r²SCAN+rVV10": {"on_each_member's_sign": {"agree": 2, "disagree": 0}, "on_each_pair's_order": {"agree": 0, "disagree": 0, "too_close_to_tell": 1}, "mean_difference": -0.33, "mean_absolute_difference_as_percent_of_the_mean_size": 37.7, "mean_absolute_difference_in_changes_between_members_as_percent_of_their_mean_size": 28.6}, "PBEsol against r²SCAN+rVV10": {"on_each_member's_sign": {"agree": 2, "disagree": 0}, "on_each_pair's_order": {"agree": 1, "disagree": 0}, "mean_difference": -0.17, "mean_absolute_difference_as_percent_of_the_mean_size": 19.4, "mean_absolute_difference_in_changes_between_members_as_percent_of_their_mean_size": 28.6}}}]}